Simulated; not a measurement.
{"formula": "PdP3O9", "space_group": "P-1", "property": "magnetic ground state among collinear orders", "method": {"name": "r²SCAN", "program": "dft", "known_error": "On insulators without a U in our tests, it told rightly whether a magnet has a net moment or is an antiferromagnet in 124 of 135, missed measured ordered moments by 0.4 μB on average, and gave an order to 9 of 22 that really have none. Its competing phases and elements may have used one too. Put on one zero, their energies agreed within 0.13 meV per atom in nine of ten, but about one magnetic run in fifty ended in another state."}, "notes": ["The moments are spins alone, and a site's is that within a sphere whose radius is about 0.4 of its atom's shortest bond.", "A label such as Pd1 counts that element's sites, in the structure's order."], "caution": "Some of these results are doubtful; see the notes after them.", "values": {"magnetic_order": "ferromagnetic", "kind_of_order_is_decided_in_this_method": false, "net_moment_μB_per_formula_unit": 1.0, "magnetisation_T": 0.064, "site_moments_μB": {"Pd1": 0.61, "Pd2": 0.62, "O5": 0.08, "O6": 0.08}, "list_of_orders": [{"order": "spins opposed in none of the Pd1–Pd1 pairs at 5.10 Å, none of the Pd1–Pd2 pairs at 5.72 Å, all at 6.74 Å and all of the Pd1–Pd1 pairs at 6.98 Å", "energy_meV_per_magnetic_atom": -0.1}, {"order": "parallel spins", "energy_meV_per_magnetic_atom": 0}, {"order": "spins opposed in none of the Pd1–Pd1 pairs at 5.10 Å, half of the Pd1–Pd2 pairs at 5.72 Å, half at 6.74 Å and all of the Pd1–Pd1 pairs at 6.98 Å", "energy_meV_per_magnetic_atom": 0.1}, {"order": "spins opposed in all of the Pd1–Pd1 pairs at 5.10 Å, all of the Pd1–Pd2 pairs at 5.72 Å, all at 6.74 Å and none of the Pd1–Pd1 pairs at 6.98 Å", "energy_meV_per_magnetic_atom": 0.5}]}, "structure": {"cell": {"a": 5.101, "b": 6.981, "c": 10.373, "alpha": 100.08, "beta": 92.05, "gamma": 91.64}, "sites": [["Pd", "1a", 0, 0, 0], ["Pd", "1g", 0, 0.5, 0.5], ["P", "2i", 0.2518, 0.3091, 0.2321], ["P", "2i", 0.4563, 0.0499, 0.8212], ["P", "2i", 0.4811, 0.33, 0.637], ["O", "2i", 0.1022, 0.2686, 0.1024], ["O", "2i", 0.1035, 0.2916, 0.3525], ["O", "2i", 0.1659, 0.0711, 0.842], ["O", "2i", 0.1902, 0.3652, 0.6297], ["O", "2i", 0.3566, 0.865, 0.0696], ["O", "2i", 0.365, 0.6779, 0.4821], ["O", "2i", 0.3872, 0.5176, 0.2419], ["O", "2i", 0.4895, 0.8672, 0.3092], ["O", "2i", 0.4984, 0.1746, 0.2295]], "relaxed_in": "r²SCAN", "starting_structure": "a guess, made by putting other elements into another crystal's structure, and relaxing or resizing it with learned potentials"}, "ground_state": {"method": "r²SCAN", "program": "dft", "energy_above_hull_meV_per_atom": 0}, "notes_on_the_results": {"notes": ["By their coarse meshes of k-points, the list's energies can be several meV off.", "The lowest orders that were compared lie within 1 meV per magnetic atom of each other, so in this method the crystal would order only below about 10 K, if at all, unless other pairs of spins couple more strongly.", "The magnetic order is undecided, since the lowest states are too close to rank with confidence. One of them has opposed spins and no net moment, and the values are for another.", "No state is clearly lower than this one, of those found from 13 collinear starts. The list's distances and energies, per Pd, are from rougher runs with fewer k-points, on the structure relaxed from parallel spins. With the full k-points, and relaxed only where that promised a gain, the best other state lies 0.1 meV per Pd lower. That is so slight that parallel spins are shown by convention. In the rougher runs, an opposed order at +0.5 meV per Pd has a gap in r²SCAN that is 0.06 eV wider than parallel spins'. The list leaves out further states, from +0.1 up.", "Without a U, the gap in r²SCAN of a compound with moments on an open d shell can be several times too narrow."]}}